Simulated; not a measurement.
{"material": "Fd-3m Si(100) on P4₃2₁2 SiO₂(101)", "family": "junctions of semiconductors and insulators", "design": {"substrate": "SiO2 P4_32_12", "film": "Si", "fit": 1}, "method": "One abrupt interface between two stoichiometric slabs in vacuum, at 0 K, with the film strained to the substrate. Indices are on the axes of each space group's standard setting. Each crystal was relaxed beforehand in r²SCAN+rVV10 in VASP. The learned potential PET-MAD ranked its faces and endings, and with D3 chose the arrangement, and but for magnetic metals and some other magnets set the film's thinning and inner displacements and each slab's far face, which DFT holds as they are. r²SCAN+rVV10 in our DFT code (PAW, 480 eV, dipole correction) relaxed up to 6 Å on each side of the interface, and the same atoms of each slab alone, for up to three pairs of endings. The values are those of the pair with the highest work of separation less the cost of its two cuts, which is the potential's less what the bare slabs gain in DFT. That pair's bare substrate is then looked up in a table, made once beforehand, of the slabs that this library's calculations relaxed for the same cut of that face. The lowest in the same cell and on the same k-mesh is taken, unless one on another mesh, or in a smaller cell that tiles this one, is clearly lower. Any with more paired anions is passed over. The table's slab is run as it stands, in this cell and on this k-mesh, and here it's 0.29 J/m² lower than the search's own. So the work of separation, the substrate's bare levels and the dipole are that slab's. The bare film is the search's own, and may not be its lowest. The field that carries the joined cell's band edges to the interface is still fitted with the search's own slab. Band edges are those of the unstrained bulk crystals in HSE06, plus any spin–orbit shift, lined up by the atoms' potentials in each slab's middle, and followed to the interface along any field there.", "check_against_measurements": {"summary": "The valence offsets were compared with published measurements on 103 pairs, whatever face was measured, and the conduction offsets on 40, many of them derived from measured gaps. They were 0.91 and 0.93 eV off (root mean square). Half of the valence offsets were within 0.38 eV, but 19 missed by over 1 eV, and the worst by 3.9 eV. Sorted afterwards, those with a face that is said to be made neutral by a partly filled plane, or with a warning of a field, did no better than predicting no change, and those with a gap of over 6 eV were about 1.2 eV off. The work and the dipole are unchecked. About a fifth of the library was added after this comparison: most of its magnets, ordered alloys and semimetals, every crystal of over 24 atoms, and those with Pr, Nd or a noble gas.", "properties": {"valence offset": {"bar": "missed, with a mean error in a change of 0.92 eV, against a bar of 0.35 and 1.76 for predicting no change", "least_change_taken_as_resolved": "0.95 eV"}, "conduction offset": {"bar": "missed, with a mean error in a change of 0.70 eV, against a bar of 0.35 and 1.42 for predicting no change", "least_change_taken_as_resolved": "0.95 eV"}}}, "known_limit": "Our DFT code often warns that a k-mesh, which is shifted off Γ, lacks the crystal's symmetry. For 107 bulk crystals with that warning, the HSE06 gaps were within 0.1 eV of VASP's. Its effect on the slabs is untested.", "warnings": ["Only those faces of SiO₂ that have small cells were tried, so it may have one of lower energy.", "This form of SiO₂ is keatite, and not cristobalite.", "Nothing tests how far the two crystals would react in time, or whether this interface could be grown. Other faces, endings or oxygen contents can give very different values."], "caution": "Some of these results are doubtful; see the notes after them.", "substrate": {"formula": "SiO2", "space_group": "P4_32_12", "lattice_lengths_A": [7.518, 7.518, 8.595], "face": "(101)", "cells_in_the_ending": 1, "outer_planes_before_relaxing": "SiO₂, O₂ at 0.5 Å, Si₃O₃ at 0.9 Å, O₂ at 1.7 Å", "on_the_relaxed_bare_face": "each element's outermost atom lies at a depth of 0.0 Å for O and 0.9 Å for Si", "hse06_gap_eV": 7.59, "r2scan_rvv10_gap_without_spin_orbit_coupling_eV": 6.26, "spin_orbit_coupling_included": false, "bare_ionisation_energy_eV": 9.54, "bare_electron_affinity_eV": 1.95}, "film": {"formula": "Si", "space_group": "Fd-3m", "lattice_lengths_A": [5.431, 5.431, 5.431], "face": "(100)", "cells_in_the_ending": 1, "outer_planes_before_relaxing": "Si, Si at 1.4 Å, Si at 2.7 Å", "note": "The lattice lengths are the unstrained crystal's, and the bare levels the strained film's.", "hse06_gap_eV": 1.12, "r2scan_rvv10_gap_without_spin_orbit_coupling_eV": 0.72, "spin_orbit_coupling_included": false, "bare_ionisation_energy_eV": 5.32, "bare_electron_affinity_eV": 4.2}, "fit": "6 cells of Si(100) on 1 of SiO₂(101), with [011] along [010], in 85.8 Å² and 258 atoms; the film is strained by −0.9% and −2.1% in the plane and +1.4% along its normal", "values": {"valence_offset_eV": 4.43, "conduction_offset_eV": -2.05, "work_of_separation_J_per_m2": 1.71, "shortest_distance_across_A": 1.66, "interface_dipole_eV": 0.2, "alignment": "straddling (type I), with the lower conduction edge in Si and the higher valence edge in Si"}, "standard_errors": {}, "definitions": {"valence_offset_eV": "The film's valence edge less the substrate's.", "conduction_offset_eV": "The film's conduction edge less the substrate's.", "work_of_separation_J_per_m2": "The energy to part the interface into two relaxed slabs, with the film still strained.", "shortest_distance_across_A": "The shortest distance between an atom of the substrate and one of the film.", "interface_dipole_eV": "How far joining raises the film's levels against the substrate's, from where a common vacuum level puts them."}, "search": ["the learned potential PET-MAD, with D3's dispersion, relaxed 32 placings, and has a work of separation of 2.12 J/m² for this one, against its own bare slabs", "SiO₂ ends, before relaxing and in one cell of its face, in SiO₂, O₂ at 0.5 Å, Si₃O₃ at 0.9 Å, O₂ at 1.7 Å", "Si ends, before relaxing and in one cell of its face, in Si, Si at 1.4 Å, Si at 2.7 Å", "the far face of Si, away from the interface, is capped with hydrogen, which the count of atoms includes"], "other_endings": [], "bonding": "shortest distance across 1.66 Å (Si–O, the film's atom first); contacts within 1.17 times their covalent radii and 0.7 Å of both atoms' shortest: Si–O 3.5 per nm² at 1.66–1.97 Å, Si–Si 2.3 per nm² at 2.37–2.42 Å", "structure": {"cell_A": [[7.518, 0.0, 0.0], [0.0, 11.419, 0.0], [0.0, 0.0, 60.48]], "symbols": "Si O O O O O Si O Si O Si O O O O Si O Si Si O Si O O O O Si O Si O Si O O O O O Si Si O O O O O Si O Si O Si O O O O Si O Si Si O Si O O O O Si O Si O Si O O O O O Si Si O O O O O Si O Si O Si O O O O Si O Si Si O Si O O O O Si O Si O Si O O O O O Si Si O O O O O Si O Si O Si O O O O Si O Si Si O Si O O O O Si O Si O Si O O O O O Si Si Si Si Si Si Si Si Si Si Si Si Si Si Si Si Si Si H H Si Si Si Si Si Si Si Si Si Si Si Si Si Si Si Si Si H H Si Si Si Si Si Si Si Si Si Si Si Si Si Si Si Si Si H H Si Si Si Si Si Si Si Si Si Si Si Si Si Si Si Si Si H H Si Si Si Si Si Si Si Si Si Si Si Si Si Si Si Si Si H H Si Si Si Si Si Si Si Si Si Si Si Si Si Si Si Si Si H H", "substrate_atoms": 144, "positions_from_the_learned_potential_A": [[5.94, 5.52, 8.01], [4.08, 2.35, 8.06], [7.36, 4.93, 7.57], [4.8, 4.95, 7.03], [0.72, 2.55, 7.91], [2.49, 4.57, 8.03], [0.65, 1.1, 8.47], [6.12, 7.07, 8.32], [3.98, 3.88, 7.99], [2.8, 8.74, 8.01], [1.0, 4.13, 8.33], [1.96, 0.38, 8.87], [6.76, 0.43, 8.53], [6.47, 9.44, 9.5], [4.43, 11.13, 9.62], [6.85, 7.88, 9.57], [5.06, 4.58, 9.35], [2.39, 8.38, 9.47], [6.0, 10.95, 9.72], [0.72, 4.33, 9.87], [2.89, 11.15, 10.09], [0.91, 7.64, 9.65], [2.28, 9.73, 10.46], [3.45, 7.43, 10.33], [6.14, 7.19, 10.84], [4.95, 4.21, 11.04], [6.56, 0.23, 11.08], [0.46, 4.17, 11.44], [2.7, 0.74, 11.33], [4.6, 7.08, 11.38], [6.41, 3.81, 11.57], [4.38, 5.52, 11.77], [1.31, 2.9, 11.93], [3.93, 3.03, 11.39], [0.86, 5.54, 12.13], [2.74, 2.15, 12.09], [6.62, 11.34, 12.68], [4.64, 7.94, 12.72], [0.44, 10.48, 12.93], [5.31, 10.48, 13.04], [0.94, 7.96, 13.31], [2.87, 9.75, 13.49], [0.9, 6.37, 13.52], [6.64, 1.25, 13.57], [4.4, 9.27, 13.59], [2.82, 1.84, 13.66], [1.32, 9.45, 13.78], [2.21, 5.9, 14.33], [7.08, 6.01, 14.34], [6.49, 3.5, 14.85], [4.65, 5.35, 14.99], [6.88, 1.94, 15.0], [4.78, 8.91, 15.11], [2.44, 2.11, 15.2], [6.2, 5.03, 15.25], [1.02, 9.64, 15.35], [3.12, 5.19, 15.45], [0.89, 1.78, 15.46], [2.73, 3.64, 15.61], [3.32, 1.13, 16.12], [5.97, 1.24, 16.13], [5.08, 9.1, 16.68], [6.58, 5.3, 16.79], [0.64, 9.28, 16.87], [2.88, 5.88, 16.88], [4.66, 0.76, 16.93], [6.63, 8.8, 16.97], [4.7, 10.59, 17.15], [1.55, 8.07, 17.42], [4.2, 8.07, 17.53], [0.88, 10.61, 17.74], [2.86, 7.21, 17.78], [6.62, 4.87, 18.34], [4.64, 1.47, 18.37], [0.44, 4.01, 18.59], [5.31, 4.01, 18.7], [0.94, 1.49, 18.96], [2.87, 3.28, 19.15], [0.9, 11.32, 19.18], [6.64, 6.2, 19.23], [4.4, 2.8, 19.25], [2.82, 6.79, 19.32], [1.32, 2.98, 19.44], [2.21, 10.84, 19.99], [7.08, 10.95, 20.0], [6.49, 8.45, 20.51], [4.65, 10.3, 20.65], [6.88, 6.89, 20.66], [4.78, 2.44, 20.77], [2.44, 7.06, 20.86], [6.2, 9.98, 20.91], [1.02, 3.17, 21.01], [3.12, 10.14, 21.11], [0.89, 6.73, 21.12], [2.73, 8.59, 21.27], [3.32, 6.08, 21.77], [5.97, 6.19, 21.79], [5.08, 2.63, 22.34], [6.58, 10.24, 22.45], [0.64, 2.81, 22.53], [2.88, 10.83, 22.54], [4.66, 5.71, 22.59], [6.63, 2.34, 22.63], [4.7, 4.13, 22.81], [1.55, 1.6, 23.07], [4.2, 1.6, 23.19], [0.88, 4.14, 23.4], [2.86, 0.74, 23.44], [6.7, 9.71, 23.94], [4.65, 6.49, 24.04], [0.3, 8.54, 23.84], [5.29, 9.07, 24.42], [1.2, 6.19, 24.8], [2.78, 8.28, 24.62], [1.16, 4.59, 24.91], [7.12, 10.96, 24.89], [4.32, 7.86, 24.82], [2.96, 0.21, 24.97], [1.27, 7.78, 24.86], [2.58, 3.95, 25.34], [0.04, 4.08, 25.96], [6.88, 1.61, 26.68], [5.04, 3.33, 26.01], [7.3, 0.06, 26.41], [4.5, 7.65, 26.43], [2.79, 0.32, 26.56], [6.47, 3.2, 26.76], [0.68, 8.22, 26.32], [3.51, 3.33, 26.49], [1.3, 11.28, 26.91], [3.04, 1.86, 26.97], [3.8, 10.81, 27.45], [6.39, 10.49, 27.32], [4.96, 7.43, 27.93], [6.3, 3.76, 28.29], [0.55, 7.39, 27.68], [3.39, 4.22, 27.82], [5.14, 10.58, 28.33], [6.51, 6.92, 27.97], [5.09, 8.87, 28.86], [1.5, 6.08, 27.6], [3.87, 6.54, 28.74], [1.13, 8.34, 28.84], [2.64, 5.42, 28.56], [1.58, 4.77, 52.07], [7.22, 4.44, 50.75], [7.22, 6.34, 49.39], [1.58, 6.37, 48.0], [1.57, 4.46, 46.64], [7.21, 4.46, 45.26], [7.21, 6.37, 43.89], [1.57, 6.37, 42.51], [1.57, 4.46, 41.14], [7.21, 4.46, 39.75], [7.21, 6.37, 38.39], [1.57, 6.37, 37.0], [1.57, 4.46, 35.63], [7.19, 4.44, 34.28], [7.09, 6.35, 32.96], [1.45, 6.46, 31.65], [1.27, 4.58, 30.33], [1.58, 4.22, 53.45], [1.58, 6.24, 52.28], [1.58, 0.96, 52.07], [7.22, 0.63, 50.75], [7.22, 2.53, 49.39], [1.58, 2.56, 48.0], [1.57, 0.66, 46.64], [7.21, 0.66, 45.26], [7.21, 2.56, 43.89], [1.57, 2.56, 42.51], [1.57, 0.66, 41.14], [7.21, 0.66, 39.75], [7.21, 2.56, 38.39], [1.57, 2.56, 37.0], [1.57, 0.66, 35.63], [7.22, 0.71, 34.31], [7.24, 2.56, 32.88], [1.58, 2.53, 31.43], [0.93, 0.67, 30.08], [1.58, 0.41, 53.45], [1.58, 2.44, 52.28], [1.58, 8.58, 52.07], [7.22, 8.24, 50.75], [7.22, 10.15, 49.39], [1.58, 10.17, 48.0], [1.57, 8.27, 46.64], [7.21, 8.27, 45.26], [7.21, 10.17, 43.89], [1.57, 10.17, 42.51], [1.57, 8.27, 41.14], [7.21, 8.27, 39.75], [7.21, 10.17, 38.39], [1.57, 10.17, 37.0], [1.57, 8.27, 35.63], [7.2, 8.24, 34.32], [7.25, 10.18, 33.09], [1.46, 10.32, 31.52], [0.78, 8.38, 30.45], [1.58, 8.03, 53.45], [1.58, 10.05, 52.28], [5.34, 4.77, 52.07], [3.46, 4.44, 50.75], [3.46, 6.34, 49.39], [5.33, 6.37, 48.0], [5.33, 4.46, 46.64], [3.45, 4.46, 45.26], [3.45, 6.37, 43.89], [5.33, 6.37, 42.51], [5.33, 4.46, 41.14], [3.45, 4.46, 39.75], [3.45, 6.37, 38.39], [5.33, 6.37, 37.0], [5.33, 4.46, 35.63], [3.46, 4.44, 34.17], [3.5, 6.35, 32.76], [5.41, 6.21, 31.28], [6.41, 4.24, 29.88], [5.34, 4.22, 53.45], [5.33, 6.24, 52.28], [5.34, 0.96, 52.07], [3.46, 0.63, 50.75], [3.46, 2.53, 49.39], [5.33, 2.56, 48.0], [5.33, 0.66, 46.64], [3.45, 0.66, 45.26], [3.45, 2.56, 43.89], [5.33, 2.56, 42.51], [5.33, 0.66, 41.14], [3.45, 0.66, 39.75], [3.45, 2.56, 38.39], [5.33, 2.56, 37.0], [5.33, 0.66, 35.63], [3.46, 0.7, 34.21], [3.55, 2.55, 32.7], [5.51, 2.49, 31.28], [6.0, 0.42, 30.22], [5.34, 0.41, 53.45], [5.33, 2.44, 52.28], [5.34, 8.58, 52.07], [3.46, 8.24, 50.75], [3.46, 10.15, 49.39], [5.33, 10.17, 48.0], [5.33, 8.27, 46.64], [3.45, 8.27, 45.26], [3.45, 10.17, 43.89], [5.33, 10.17, 42.51], [5.33, 8.27, 41.14], [3.45, 8.27, 39.75], [3.45, 10.17, 38.39], [5.33, 10.17, 37.0], [5.33, 8.27, 35.63], [3.46, 8.25, 34.2], [3.37, 10.2, 32.88], [5.38, 10.22, 31.77], [5.89, 8.38, 30.53], [5.34, 8.03, 53.45], [5.33, 10.05, 52.28]], "relaxed_positions_A": [[5.94, 5.52, 8.01], [4.08, 2.35, 8.06], [7.36, 4.93, 7.57], [4.8, 4.95, 7.03], [0.72, 2.55, 7.91], [2.49, 4.57, 8.03], [0.65, 1.1, 8.47], [6.12, 7.07, 8.32], [3.98, 3.88, 7.99], [2.8, 8.74, 8.01], [1.0, 4.13, 8.33], [1.96, 0.38, 8.87], [6.76, 0.43, 8.53], [6.47, 9.44, 9.5], [4.43, 11.13, 9.62], [6.85, 7.88, 9.57], [5.06, 4.58, 9.35], [2.39, 8.38, 9.47], [6.0, 10.95, 9.72], [0.72, 4.33, 9.87], [2.89, 11.15, 10.09], [0.91, 7.64, 9.65], [2.28, 9.73, 10.46], [3.45, 7.43, 10.33], [6.14, 7.19, 10.84], [4.95, 4.21, 11.04], [6.56, 0.23, 11.08], [0.46, 4.17, 11.44], [2.7, 0.74, 11.33], [4.6, 7.08, 11.38], [6.41, 3.81, 11.57], [4.38, 5.52, 11.77], [1.31, 2.9, 11.93], [3.93, 3.03, 11.39], [0.86, 5.54, 12.13], [2.74, 2.15, 12.09], [6.62, 11.34, 12.68], [4.64, 7.94, 12.72], [0.44, 10.48, 12.93], [5.31, 10.48, 13.04], [0.94, 7.96, 13.31], [2.87, 9.75, 13.49], [0.9, 6.37, 13.52], [6.64, 1.25, 13.57], [4.4, 9.27, 13.59], [2.82, 1.84, 13.66], [1.32, 9.45, 13.78], [2.21, 5.9, 14.33], [7.08, 6.01, 14.34], [6.49, 3.5, 14.85], [4.65, 5.35, 14.99], [6.88, 1.94, 15.0], [4.78, 8.91, 15.11], [2.44, 2.11, 15.2], [6.2, 5.03, 15.25], [1.02, 9.64, 15.35], [3.12, 5.19, 15.45], [0.89, 1.78, 15.46], [2.73, 3.64, 15.61], [3.32, 1.13, 16.12], [5.97, 1.24, 16.13], [5.08, 9.1, 16.68], [6.58, 5.3, 16.79], [0.64, 9.28, 16.87], [2.88, 5.88, 16.88], [4.66, 0.76, 16.93], [6.63, 8.8, 16.97], [4.7, 10.59, 17.15], [1.55, 8.07, 17.42], [4.2, 8.07, 17.53], [0.88, 10.61, 17.74], [2.86, 7.21, 17.78], [6.62, 4.87, 18.34], [4.64, 1.47, 18.37], [0.44, 4.01, 18.59], [5.31, 4.01, 18.7], [0.94, 1.49, 18.96], [2.87, 3.28, 19.15], [0.9, 11.32, 19.18], [6.64, 6.2, 19.23], [4.4, 2.8, 19.25], [2.82, 6.79, 19.32], [1.32, 2.98, 19.44], [2.21, 10.84, 19.99], [7.08, 10.95, 20.0], [6.49, 8.45, 20.51], [4.65, 10.3, 20.65], [6.88, 6.89, 20.66], [4.78, 2.44, 20.77], [2.44, 7.06, 20.86], [6.2, 9.98, 20.91], [1.02, 3.17, 21.01], [3.12, 10.14, 21.11], [0.89, 6.73, 21.12], [2.73, 8.59, 21.27], [3.32, 6.08, 21.77], [5.97, 6.19, 21.79], [5.08, 2.63, 22.34], [6.58, 10.24, 22.45], [0.64, 2.81, 22.53], [2.88, 10.83, 22.54], [4.66, 5.71, 22.59], [6.63, 2.34, 22.63], [4.7, 4.13, 22.81], [1.55, 1.6, 23.07], [4.2, 1.6, 23.19], [0.88, 4.14, 23.4], [2.86, 0.74, 23.44], [6.69, 9.71, 23.94], [4.64, 6.49, 24.03], [0.31, 8.55, 23.83], [5.28, 9.05, 24.4], [1.2, 6.19, 24.77], [2.78, 8.28, 24.65], [1.16, 4.59, 24.91], [7.09, 10.97, 24.88], [4.32, 7.85, 24.85], [2.98, 0.21, 24.96], [1.26, 7.78, 24.87], [2.6, 3.96, 25.33], [0.04, 4.07, 25.95], [6.9, 1.61, 26.66], [5.05, 3.32, 26.02], [7.3, 0.05, 26.41], [4.51, 7.64, 26.45], [2.8, 0.32, 26.56], [6.48, 3.18, 26.77], [0.63, 8.2, 26.31], [3.51, 3.33, 26.5], [1.31, 11.23, 26.84], [3.02, 1.87, 26.95], [3.82, 10.82, 27.44], [6.39, 10.48, 27.31], [4.95, 7.44, 27.97], [6.32, 3.74, 28.29], [0.52, 7.38, 27.69], [3.39, 4.24, 27.82], [5.16, 10.61, 28.35], [6.49, 6.9, 27.99], [5.08, 8.89, 28.86], [1.49, 6.09, 27.59], [3.83, 6.56, 28.75], [1.1, 8.36, 28.82], [2.61, 5.42, 28.58], [1.56, 4.8, 52.08], [7.2, 4.47, 50.76], [7.2, 6.37, 49.4], [1.56, 6.4, 48.01], [1.55, 4.49, 46.65], [7.19, 4.49, 45.27], [7.19, 6.39, 43.9], [1.55, 6.39, 42.52], [1.55, 4.49, 41.15], [7.19, 4.49, 39.76], [7.19, 6.39, 38.4], [1.55, 6.39, 37.01], [1.55, 4.49, 35.64], [7.17, 4.46, 34.28], [7.1, 6.37, 32.96], [1.46, 6.49, 31.64], [1.27, 4.58, 30.34], [1.57, 4.25, 53.46], [1.56, 6.27, 52.29], [1.56, 0.99, 52.08], [7.2, 0.66, 50.76], [7.2, 2.56, 49.4], [1.56, 2.59, 48.01], [1.55, 0.68, 46.65], [7.19, 0.68, 45.27], [7.19, 2.59, 43.9], [1.55, 2.59, 42.52], [1.55, 0.68, 41.15], [7.19, 0.68, 39.76], [7.19, 2.59, 38.4], [1.55, 2.59, 37.01], [1.55, 0.68, 35.64], [7.2, 0.73, 34.31], [7.23, 2.58, 32.88], [1.54, 2.5, 31.44], [1.01, 0.7, 29.94], [1.57, 0.44, 53.46], [1.56, 2.46, 52.29], [1.56, 8.61, 52.08], [7.2, 8.27, 50.76], [7.2, 10.18, 49.4], [1.56, 10.2, 48.01], [1.55, 8.3, 46.65], [7.19, 8.3, 45.27], [7.19, 10.2, 43.9], [1.55, 10.2, 42.52], [1.55, 8.3, 41.15], [7.19, 8.3, 39.76], [7.19, 10.2, 38.4], [1.55, 10.2, 37.01], [1.55, 8.3, 35.64], [7.18, 8.27, 34.32], [7.26, 10.2, 33.08], [1.45, 10.39, 31.49], [0.79, 8.42, 30.45], [1.57, 8.06, 53.46], [1.56, 10.08, 52.29], [5.32, 4.8, 52.08], [3.44, 4.47, 50.76], [3.44, 6.37, 49.4], [5.32, 6.4, 48.01], [5.31, 4.49, 46.65], [3.43, 4.49, 45.27], [3.43, 6.39, 43.9], [5.31, 6.39, 42.52], [5.31, 4.49, 41.15], [3.43, 4.49, 39.76], [3.43, 6.39, 38.4], [5.31, 6.39, 37.01], [5.31, 4.49, 35.64], [3.45, 4.47, 34.18], [3.51, 6.37, 32.77], [5.41, 6.21, 31.27], [6.41, 4.24, 29.89], [5.33, 4.25, 53.46], [5.32, 6.27, 52.29], [5.32, 0.99, 52.08], [3.44, 0.66, 50.76], [3.44, 2.56, 49.4], [5.32, 2.59, 48.01], [5.31, 0.68, 46.65], [3.43, 0.68, 45.27], [3.43, 2.59, 43.9], [5.31, 2.59, 42.52], [5.31, 0.68, 41.15], [3.43, 0.68, 39.76], [3.43, 2.59, 38.4], [5.31, 2.59, 37.01], [5.31, 0.68, 35.64], [3.44, 0.73, 34.22], [3.51, 2.58, 32.72], [5.47, 2.5, 31.29], [6.05, 0.45, 30.21], [5.33, 0.44, 53.46], [5.32, 2.46, 52.29], [5.32, 8.61, 52.08], [3.44, 8.27, 50.76], [3.44, 10.18, 49.4], [5.32, 10.2, 48.01], [5.31, 8.3, 46.65], [3.43, 8.3, 45.27], [3.43, 10.2, 43.9], [5.31, 10.2, 42.52], [5.31, 8.3, 41.15], [3.43, 8.3, 39.76], [3.43, 10.2, 38.4], [5.31, 10.2, 37.01], [5.31, 8.3, 35.64], [3.45, 8.28, 34.21], [3.34, 10.23, 32.88], [5.37, 10.27, 31.78], [5.91, 8.41, 30.59], [5.33, 8.06, 53.46], [5.32, 10.08, 52.29]], "largest_force_eV_per_A": 0.041}, "notes_on_the_results": {"warnings": ["Alone, the slab of SiO₂ has states deep in its gap, as a face that isn't fully reconstructed does. Its bare levels, the dipole and the work may therefore be far from a real surface's, and so may the line-up where the crystals hardly bond.", "The joined cell has rearranged, moving an atom of O in SiO₂ by 1.2 Å, and another search could end elsewhere.", "Alone, the slab of SiO₂ has rearranged, moving an atom of O by 2.7 Å. Its bare levels are that slab's, and the work is measured against it.", "Alone, the slab of Si has rearranged, moving an atom of Si by 1.2 Å. Its bare levels are that slab's, and the work is measured against it.", "The method joins the film to the table's slab again only where under 0.5 J/m² of work is left, so this joined cell is the search's own, and may not be the lowest. A lower one would have a higher work, and could have another line-up and dipole.", "The comparison with measurements had each search's own bare slabs and joined cell, so it doesn't test a work that is found this way."]}, "run_times": ["structure search with the learned potential PET-MAD and D3 (258 atoms): 1,450 s on 16 vCPUs (AMD EPYC).", "r²SCAN+rVV10 potentials and edges of a bulk crystal in our DFT code, 2 runs (2 to 36 atoms): 5 to 17 s each on 16 vCPUs (Intel Xeon).", "HSE06 band edges of a bulk crystal in our DFT code (36 atoms): 9 s on 60 vCPUs (AMD EPYC).", "HSE06 band edges of a bulk crystal in our DFT code (2 atoms): 6 s on 16 vCPUs (Intel Xeon).", "r²SCAN+rVV10 relaxation of a slab in our DFT code, 3 runs (114 to 258 atoms): 267 to 897 s each on 16 vCPUs (AMD EPYC, Intel Xeon).", "r²SCAN+rVV10 single point of a slab in our DFT code, 3 runs (114 to 258 atoms): 71 to 498 s each on 16 vCPUs (AMD EPYC, Intel Xeon).", "r²SCAN+rVV10 single point of the table's slab in our DFT code (144 atoms): 281 s on 16 vCPUs (Intel Xeon).", "HSE06 band edges of SiO₂, at listed points and over the zone, in our DFT code (36 atoms): 16 s on 16 vCPUs (AMD EPYC).", "HSE06 band edges of Si, at listed points and over the zone, in our DFT code (2 atoms): 7 s on 16 vCPUs (AMD EPYC)."]}